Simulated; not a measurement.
{"material": "P-4m2 Ga₂AsP(001) [zincblende (100)] on Cmc2₁ K₂Se₃(010)", "family": "junctions of semiconductors and insulators", "design": {"substrate": "K2Se3", "film": "Ga2AsP", "fit": 1}, "method": "One abrupt interface between two stoichiometric slabs in vacuum, at 0 K, with the film strained to the substrate. Indices are on the axes of each space group's standard setting. Each crystal was relaxed beforehand in r²SCAN+rVV10 in VASP. The learned potential PET-MAD ranked its faces and endings, and with D3 chose the arrangement, and but for magnetic metals and some other magnets set the film's thinning and inner displacements and each slab's far face, which DFT holds as they are. r²SCAN+rVV10 in our DFT code (PAW, 480 eV, dipole correction) relaxed up to 6 Å on each side of the interface, and the same atoms of each slab alone, for up to three pairs of endings. The values are those of the pair with the highest work of separation less the cost of its two cuts, which is the potential's less what the bare slabs gain in DFT. Band edges are those of the unstrained bulk crystals in HSE06, plus any spin–orbit shift from r²SCAN in VASP, lined up by the atoms' potentials in each slab's middle, and followed to the interface along any field there.", "check_against_measurements": {"summary": "The valence offsets were compared with published measurements on 103 pairs, whatever face was measured, and the conduction offsets on 40, many of them derived from measured gaps. They were 0.91 and 0.93 eV off (root mean square). Half of the valence offsets were within 0.38 eV, but 19 missed by over 1 eV, and the worst by 3.9 eV. Sorted afterwards, those with a face that is said to be made neutral by a partly filled plane, or with a warning of a field, did no better than predicting no change, and those with a gap of over 6 eV were about 1.2 eV off. The work and the dipole are unchecked. About a fifth of the library was added after this comparison: most of its magnets, ordered alloys and semimetals, every crystal of over 24 atoms, and those with Pr, Nd or a noble gas.", "properties": {"valence offset": {"bar": "missed, with a mean error in a change of 0.92 eV, against a bar of 0.35 and 1.76 for predicting no change", "least_change_taken_as_resolved": "0.95 eV"}, "conduction offset": {"bar": "missed, with a mean error in a change of 0.70 eV, against a bar of 0.35 and 1.42 for predicting no change", "least_change_taken_as_resolved": "0.95 eV"}}}, "warnings": ["Under this face, Ga₂AsP's ordered cell has planes with unlike shares of As and P, where a random alloy's are alike. So its bare levels and the values belong to this ordering and ending, and needn't be the alloy's.", "Ga₂AsP is a small ordered cell, which stands for a crystal whose mixed atoms are usually disordered. Its gap and band edges may differ from a random one's by a few tenths of an eV.", "Nothing tests how far the two crystals would react in time, or whether this interface could be grown. Other faces, endings or oxygen contents can give very different values."], "caution": "Some of these results are doubtful; see the notes after them.", "substrate": {"formula": "K2Se3", "space_group": "Cmc2_1", "lattice_lengths_A": [7.626, 10.361, 7.578], "face": "(010)", "cells_in_the_ending": 1, "outer_planes_before_relaxing": "Se, Se₂ at 0.5 Å, K₂ at 1.2 Å", "on_the_relaxed_bare_face": "each element's outermost atom lies at a depth of 0.0 Å for Se and 1.1 Å for K", "hse06_gap_eV": 1.48, "r2scan_rvv10_gap_without_spin_orbit_coupling_eV": 0.92, "spin_orbit_coupling_included": true, "bare_ionisation_energy_eV": 5.33, "bare_electron_affinity_eV": 3.85}, "film": {"formula": "Ga2AsP", "space_group": "P-4m2", "lattice_lengths_A": [3.912, 3.912, 5.561], "face": "(001)", "cells_in_the_ending": 2, "outer_planes_before_relaxing": "Ga, As₂ at 1.4 Å, Ga₂ at 2.9 Å", "on_the_relaxed_bare_face": "each element's outermost atom lies at a depth of 0.0 Å for Ga, 0.2 Å for As and 3.1 Å for P", "note": "The lattice lengths are the unstrained crystal's, and the bare levels the strained film's.", "hse06_gap_eV": 1.76, "r2scan_rvv10_gap_without_spin_orbit_coupling_eV": 1.45, "spin_orbit_coupling_included": true, "bare_ionisation_energy_eV": 4.81, "bare_electron_affinity_eV": 3.05}, "fit": "4 cells of Ga₂AsP(001) on 1 of K₂Se₃(010), with [010] along [001], in 57.8 Å² and 114 atoms; the film is strained by −2.5% and −3.1% in the plane and +2.6% along its normal", "values": {"valence_offset_eV": 0.36, "conduction_offset_eV": 0.64, "work_of_separation_J_per_m2": 0.67, "shortest_distance_across_A": 2.29, "interface_dipole_eV": -0.16, "alignment": "staggered (type II), with the lower conduction edge in K₂Se₃ and the higher valence edge in Ga₂AsP"}, "standard_errors": {"valence_offset_eV": 0.07, "conduction_offset_eV": 0.07, "interface_dipole_eV": 0.09}, "definitions": {"valence_offset_eV": "The film's valence edge less the substrate's.", "conduction_offset_eV": "The film's conduction edge less the substrate's.", "work_of_separation_J_per_m2": "The energy to part the interface into two relaxed slabs, with the film still strained.", "shortest_distance_across_A": "The shortest distance between an atom of the substrate and one of the film.", "interface_dipole_eV": "How far joining raises the film's levels against the substrate's, from where a common vacuum level puts them.", "standard_errors": "Rough allowances for tied endings, a field in a slab, charge in r²SCAN's bands or a semimetal's gap on the k-mesh. They aren't statistical, and leave out the method's own error."}, "search": ["the learned potential PET-MAD, with D3's dispersion, relaxed 32 placings of 4 pairs of endings, and has a work of separation of 0.77 J/m² for this one", "K₂Se₃ ends, before relaxing and in one cell of its face, in Se, Se₂ at 0.5 Å, K₂ at 1.2 Å", "Ga₂AsP(001) is made neutral by a partly filled outer plane, and ends, before relaxing and in 2 cells of its face, in Ga, As₂ at 1.4 Å, Ga₂ at 2.9 Å", "Ga₂AsP's indices are on its ordered cell's axes, and its (001) is the (100) face of its parent zincblende"], "other_endings": ["in the same DFT with Ga₂AsP ending in Ga, P₂ at 1.3 Å, Ga₂ at 2.7 Å, which ranks 0.00 J/m² behind: valence offset +0.35 eV, conduction offset +0.63 eV, dipole −0.05 eV and work of separation 0.67 J/m², with a bare ionisation energy of 4.93 eV for Ga₂AsP and Ga–Se nearest across (its joined cell's furthest atom, of K, moved 2.35 Å; less sure, for a field in a slab, next to no gap in the joined cell, states deep in a bare slab's gap, a rearranged joined cell and the start of a reaction or of mixing)", "in the same DFT with K₂Se₃ ending in K₂, Se₂ at 0.8 Å, Se at 1.3 Å, Se at 2.1 Å, which ranks 0.03 J/m² behind: valence offset +1.22 eV, conduction offset +1.50 eV, dipole +2.21 eV and work of separation 0.61 J/m², with a bare ionisation energy of 3.82 eV for K₂Se₃ and Ga–Se nearest across (its joined cell's furthest atom, of K, moved 1.96 Å; less sure, for charge in r²SCAN's own bands and a rearranged joined cell)", "another pair of endings ties with the first, in this ranking or in the potential's alone, so its values could have come first"], "bonding": "shortest distance across 2.29 Å (Ga–Se, the film's atom first); contacts within 1.17 times their covalent radii and 0.7 Å of both atoms' shortest: Ga–Se 3.5 per nm² at 2.29–2.42 Å, As–K 6.9 per nm² at 3.45–3.68 Å", "structure": {"cell_A": [[7.578, 0.0, 0.0], [0.0, 7.626, 0.0], [0.0, 0.0, 61.44]], "symbols": "Se Se Se K K K K Se Se Se Se Se Se K K K K Se Se Se Se Se Se K K K K Se Se Se Se Se Se K K K K Se Se Se Se Se Se K K K K Se Se Se Ga P P Ga Ga As As Ga Ga P P Ga Ga As As Ga Ga P P Ga Ga As As Ga Ga P P Ga Ga As As Ga Ga P P Ga Ga As As Ga Ga P P Ga Ga As As Ga Ga P P Ga Ga As As Ga Ga P P Ga Ga As As Ga", "substrate_atoms": 50, "positions_from_the_learned_potential_A": [[5.35, 3.83, 6.64], [6.55, 5.75, 7.3], [6.53, 1.88, 7.28], [1.6, 3.81, 7.69], [4.04, 7.63, 8.08], [0.03, 0.01, 9.85], [5.51, 3.81, 9.88], [2.67, 1.94, 10.42], [2.66, 5.69, 10.41], [1.28, 3.81, 10.97], [5.04, 0.0, 11.85], [6.44, 1.87, 12.38], [6.44, 5.76, 12.38], [1.68, 7.63, 13.0], [3.81, 3.81, 13.17], [0.02, 3.81, 14.89], [5.47, 0.0, 15.06], [2.66, 5.76, 15.68], [2.66, 1.87, 15.68], [1.25, 0.0, 16.21], [5.04, 3.81, 17.03], [6.44, 5.68, 17.56], [6.44, 1.95, 17.56], [1.68, 3.81, 18.18], [3.81, 0.0, 18.35], [0.02, 7.63, 20.07], [5.47, 3.81, 20.24], [2.66, 1.95, 20.86], [2.66, 5.68, 20.86], [1.25, 3.81, 21.39], [5.04, 0.0, 22.21], [6.44, 1.87, 22.74], [6.44, 5.76, 22.74], [1.68, 7.63, 23.36], [3.81, 3.81, 23.53], [0.02, 3.81, 25.25], [5.47, 0.0, 25.42], [2.66, 5.76, 26.04], [2.66, 1.87, 26.04], [1.24, 7.62, 26.52], [5.14, 3.78, 27.47], [6.45, 5.67, 27.99], [6.56, 1.93, 27.92], [1.72, 3.88, 28.69], [3.86, 0.04, 28.56], [7.19, 1.49, 31.38], [4.38, 5.1, 31.71], [3.87, 1.89, 31.14], [1.64, 6.65, 30.75], [0.46, 4.8, 31.61], [3.36, 5.33, 54.8], [1.75, 1.53, 54.67], [1.19, 5.34, 54.66], [1.47, 7.24, 53.21], [5.26, 7.24, 53.21], [3.36, 3.43, 51.71], [3.37, 7.24, 51.71], [3.37, 5.34, 50.25], [3.37, 1.52, 50.25], [1.47, 1.52, 48.87], [1.47, 5.34, 48.87], [1.47, 7.24, 47.5], [5.26, 7.24, 47.5], [3.36, 3.43, 46.02], [3.36, 7.24, 46.02], [3.37, 5.34, 44.55], [3.37, 1.52, 44.55], [1.47, 1.52, 43.16], [1.47, 5.34, 43.16], [1.47, 7.24, 41.79], [5.26, 7.24, 41.79], [3.36, 3.43, 40.31], [3.36, 7.24, 40.31], [3.36, 5.34, 38.81], [3.37, 1.52, 38.84], [1.48, 1.51, 37.49], [1.46, 5.35, 37.44], [1.5, 7.27, 36.03], [5.28, 7.26, 36.03], [3.34, 3.7, 34.6], [3.39, 7.04, 34.5], [3.47, 1.6, 33.39], [7.15, 1.52, 54.8], [5.53, 5.34, 54.67], [4.98, 1.53, 54.66], [5.26, 3.43, 53.21], [1.47, 3.43, 53.21], [7.15, 7.25, 51.71], [7.16, 3.43, 51.71], [7.15, 1.52, 50.25], [7.15, 5.34, 50.25], [5.26, 5.34, 48.87], [5.26, 1.52, 48.87], [5.26, 3.43, 47.5], [1.47, 3.43, 47.5], [7.15, 7.24, 46.02], [7.15, 3.43, 46.02], [7.15, 1.52, 44.55], [7.15, 5.34, 44.55], [5.26, 5.34, 43.16], [5.26, 1.52, 43.16], [5.26, 3.43, 41.79], [1.47, 3.43, 41.79], [7.15, 7.24, 40.31], [7.15, 3.43, 40.31], [7.15, 1.52, 38.83], [7.16, 5.34, 38.82], [5.27, 5.35, 37.46], [5.25, 1.51, 37.48], [5.22, 3.42, 36.1], [1.44, 3.4, 36.08], [7.18, 7.55, 34.52], [7.1, 3.07, 34.61], [7.42, 5.29, 33.85]], "relaxed_positions_A": [[5.35, 3.83, 6.64], [6.55, 5.75, 7.3], [6.53, 1.88, 7.28], [1.6, 3.81, 7.69], [4.04, 7.63, 8.08], [0.03, 0.01, 9.85], [5.51, 3.81, 9.88], [2.67, 1.94, 10.42], [2.66, 5.69, 10.41], [1.28, 3.81, 10.97], [5.04, 0.0, 11.85], [6.44, 1.87, 12.38], [6.44, 5.76, 12.38], [1.68, 7.63, 13.0], [3.81, 3.81, 13.17], [0.02, 3.81, 14.89], [5.47, 0.0, 15.06], [2.66, 5.76, 15.68], [2.66, 1.87, 15.68], [1.25, 0.0, 16.21], [5.04, 3.81, 17.03], [6.44, 5.68, 17.56], [6.44, 1.95, 17.56], [1.68, 3.81, 18.18], [3.81, 0.0, 18.35], [0.02, 7.63, 20.07], [5.47, 3.81, 20.24], [2.66, 1.95, 20.86], [2.66, 5.68, 20.86], [1.25, 3.81, 21.39], [5.04, 0.0, 22.21], [6.44, 1.87, 22.74], [6.44, 5.76, 22.74], [1.68, 7.63, 23.36], [3.81, 3.81, 23.53], [0.02, 3.81, 25.25], [5.47, 0.0, 25.42], [2.66, 5.76, 26.04], [2.66, 1.87, 26.04], [1.24, 7.63, 26.55], [5.16, 3.78, 27.54], [6.46, 5.68, 28.08], [6.58, 1.93, 27.96], [1.77, 3.88, 28.68], [3.84, 0.03, 28.53], [7.22, 1.49, 31.35], [4.6, 5.09, 31.67], [3.89, 1.91, 31.09], [1.88, 6.76, 31.02], [0.69, 4.82, 31.64], [3.3, 5.33, 54.73], [1.68, 1.52, 54.59], [1.13, 5.33, 54.59], [1.41, 7.24, 53.14], [5.2, 7.24, 53.14], [3.3, 3.43, 51.63], [3.3, 7.24, 51.63], [3.3, 5.33, 50.18], [3.3, 1.52, 50.18], [1.41, 1.52, 48.8], [1.41, 5.33, 48.8], [1.41, 7.24, 47.42], [5.2, 7.24, 47.42], [3.3, 3.43, 45.94], [3.3, 7.24, 45.94], [3.3, 5.33, 44.47], [3.3, 1.52, 44.47], [1.41, 1.52, 43.09], [1.41, 5.33, 43.09], [1.41, 7.24, 41.72], [5.2, 7.24, 41.72], [3.3, 3.43, 40.24], [3.3, 7.24, 40.24], [3.3, 5.33, 38.75], [3.31, 1.51, 38.78], [1.43, 1.5, 37.41], [1.39, 5.35, 37.37], [1.42, 7.26, 35.97], [5.29, 7.23, 35.98], [3.25, 3.71, 34.59], [3.35, 7.1, 34.49], [3.43, 1.63, 33.32], [7.09, 1.51, 54.73], [5.47, 5.33, 54.59], [4.92, 1.52, 54.59], [5.2, 3.43, 53.14], [1.41, 3.43, 53.14], [7.09, 7.24, 51.63], [7.09, 3.42, 51.63], [7.09, 1.52, 50.18], [7.09, 5.33, 50.18], [5.2, 5.33, 48.8], [5.2, 1.52, 48.8], [5.2, 3.43, 47.42], [1.41, 3.43, 47.42], [7.09, 7.24, 45.94], [7.09, 3.43, 45.94], [7.09, 1.52, 44.47], [7.09, 5.33, 44.47], [5.2, 5.33, 43.09], [5.2, 1.52, 43.09], [5.2, 3.43, 41.72], [1.41, 3.43, 41.72], [7.09, 7.24, 40.24], [7.09, 3.43, 40.24], [7.08, 1.52, 38.75], [7.1, 5.34, 38.77], [5.22, 5.35, 37.4], [5.17, 1.51, 37.39], [5.19, 3.44, 36.04], [1.33, 3.4, 36.03], [7.12, 7.53, 34.42], [7.03, 3.03, 34.5], [7.41, 5.26, 33.85]], "largest_force_eV_per_A": 0.066}, "notes_on_the_results": {"warnings": ["The slab of K₂Se₃ carries a field, by which its levels are put 0.49 eV higher at the interface than in its middle. The values are less sure for that.", "Alone, the slab of K₂Se₃ has states deep in its gap, as a face that isn't fully reconstructed does. Its bare levels, the dipole and the work may therefore be far from a real surface's, and so may the line-up where the crystals hardly bond.", "Ga₂AsP's bare levels, and so the dipole, are those of its partly filled plane, and may be far from a real surface's. So may the line-up, where the crystals hardly bond.", "The joined cell has next to no gap in r²SCAN, so the offsets depend on how the states there are filled.", "The joined cell has rearranged, moving an atom of K in K₂Se₃ by 1.9 Å, and another search could end elsewhere.", "The crystals have begun to react or mix, and the values include that. These atoms have lost at least half of their shortest bonds to their own crystal, and are bonded to the other: 2 Se of K₂Se₃ (from Se to Ga)."]}, "run_times": ["structure search with the learned potential PET-MAD and D3 (114 atoms): 200 s on 16 vCPUs (AMD EPYC).", "r²SCAN+rVV10 potentials and edges of a bulk crystal in our DFT code, 2 runs (4 to 10 atoms): 7 to 14 s each on 16 vCPUs (AMD EPYC, Intel Xeon).", "HSE06 band edges of a bulk crystal in our DFT code, 2 runs (4 to 10 atoms): 6 to 18 s each on 16 vCPUs (AMD EPYC).", "r²SCAN+rVV10 relaxation of a slab in our DFT code, 7 runs (50 to 114 atoms): 32 to 434 s each on 16 vCPUs (AMD EPYC).", "r²SCAN+rVV10 single point of a slab in our DFT code, 7 runs (50 to 114 atoms): 50 to 446 s each on 16 vCPUs (AMD EPYC, Intel Xeon)."]}